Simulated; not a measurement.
{"formula": "Y4GeO8", "space_group": "Pnma", "property": "effective masses", "method": {"name": "r²SCAN without spin–orbit coupling or phonons, as the bare bands' conductivity masses, averaged over each edge's carriers at 300 K", "program": "The DFT code and BoltzTraP2 26.3.1", "known_error": "In our tests against HSE06 with spin–orbit coupling, r²SCAN's mean masses were 8% off for the electrons of 12 semiconductors and 13% off for the holes of nine, which were mostly too light."}, "notes": ["A carrier's mass is the harmonic mean over directions.", "The distance to the next band is the least at one k-point, among the states within 0.1 eV of the edge.", "Values are capped at 50 mₑ. A heavier mass is only rough, and the interpolation's noise can make it far too light.", "Coordinates of k are in the reciprocal axes of the conventional cell.", "The remaining notes are on the crystal's structure and ground state.", "The gap in r²SCAN is typically 20 to 30% too narrow, by our tests."], "structure": {"cell": {"a": 18.201, "b": 7.098, "c": 5.438}, "sites": [["Y", "4c", 0.0202, 0.25, 0.0251], ["Y", "4c", 0.2157, 0.25, 0.0289], ["Y", "8d", 0.0975, 0.0067, 0.531], ["Ge", "4c", 0.3205, 0.25, 0.491], ["O", "4c", 0.1215, 0.25, 0.2767], ["O", "4c", 0.1214, 0.25, 0.7764], ["O", "4c", 0.3356, 0.25, 0.8132], ["O", "4c", 0.4016, 0.25, 0.3114], ["O", "8d", 0.0095, 0.5258, 0.2575], ["O", "8d", 0.2261, 0.5557, 0.8645]], "relaxed_in": "r²SCAN", "starting_structure": "a guess, made by putting other elements into another crystal's structure, and relaxing or resizing it with learned potentials"}, "values": {"electron_mass_mₑ": 0.55, "electron_masses_by_direction_mₑ": {"along c": 0.47, "along b": 0.57, "along a": 0.64}, "electron_density_of_states_mass_mₑ": 0.54, "effective_density_of_conduction_states_at_300_K_per_cm3": 1e+19, "conduction_bottom_at": "Γ", "distance_to_the_next_conduction_band_eV": 0.16, "hole_mass_mₑ": 1.9, "hole_masses_by_direction_mₑ": {"along c": 0.68, "along b": 13, "along a": "over 50"}, "hole_density_of_states_mass_mₑ": 7.0, "effective_density_of_valence_states_at_300_K_per_cm3": 4.7e+20, "valence_top_at": "near k = (0, 0.22, 0)", "distance_to_the_next_valence_band_eV": 0.0}, "ground_state": {"method": "r²SCAN", "program": "dft", "energy_above_hull_meV_per_atom": 0, "magnetic_order": "none"}, "notes_on_the_results": {"notes": ["The valence band comes within 0.02 eV of its top at Γ too.", "Holes, whose edge lies at a point near k = (0, 0.22, 0): 0.68 mₑ along c, 12.8 along b and 610 along a, with a harmonic mean of 1.93. Their band comes within 0.02 eV of that edge at Γ, where the gap counts as direct. Their density-of-states mass, with all bands and valleys, is 7.05 mₑ. Two bands meet at the edge."]}, "run_times": {"this_property": ["r²SCAN single point with band energies, 6 runs (52 atoms, 16 k-points): from 27 s (bands at 24 k-points) to 2.6 min (bands at 320 k-points) on 16 vCPUs (AMD EPYC), summing to 8.5 min.", "r²SCAN single point with band energies (52 atoms, 16 k-points, bands at 1 k-point): 38 s on 4 vCPUs (AMD EPYC).", "BoltzTraP2, band interpolation and Boltzmann transport (52 atoms, 10 bands, 327 irreducible k-points): 8 s on 4 vCPUs (Intel Xeon).", "Together these used 2.3 vCPU-hours."]}}